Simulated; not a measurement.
{"formula": "Fr2PdH6", "space_group": "Fm-3m", "property": "effective masses", "method": {"name": "r²SCAN without spin–orbit coupling or phonons, as the bare bands' conductivity masses, averaged over each edge's carriers at 300 K", "program": "The DFT code and BoltzTraP2 26.3.1", "known_error": "In our tests against HSE06 with spin–orbit coupling, r²SCAN's mean masses were 8% off for the electrons of 12 semiconductors and 13% off for the holes of nine, which were mostly too light."}, "notes": ["The distance to the next band is the least at one k-point, among the states within 0.1 eV of the edge.", "Spin–orbit coupling on its heavy atoms can change the masses markedly.", "Spin–orbit coupling splits a degenerate valence top, and in our tests on nine cubic crystals made the holes' density-of-states mass 1.8 times lighter.", "The remaining notes are on the crystal's structure and ground state.", "Nearly all the compounds of Fr from which the hull is built are copies of like elements' compounds, so a missing competing phase is likelier than usual.", "The gap in r²SCAN is typically 20 to 30% too narrow, by our tests."], "values": {"electron_mass_mₑ": 1.1, "electron_density_of_states_mass_mₑ": 2.5, "effective_density_of_conduction_states_at_300_K_per_cm3": 9.9e+19, "conduction_bottom_at": "X", "distance_to_the_next_conduction_band_eV": 1.33, "hole_mass_mₑ": 2.3, "hole_density_of_states_mass_mₑ": 10, "effective_density_of_valence_states_at_300_K_per_cm3": 8.5e+20, "valence_top_at": "X", "distance_to_the_next_valence_band_eV": 0.0}, "structure": {"cell": {"a": 9.179}, "sites": [["Fr", "8c", 0.25, 0.25, 0.25], ["Pd", "4a", 0, 0, 0], ["H", "24e", 0.1776, 0, 0]], "relaxed_in": "r²SCAN", "starting_structure": "a guess, made by putting other elements into another crystal's structure, with its cell estimated from like compounds, by learned potentials and a fit to DFT's volumes"}, "ground_state": {"method": "r²SCAN", "program": "dft", "energy_above_hull_meV_per_atom": 0, "magnetic_order": "none"}, "notes_on_the_results": {"notes": ["Two bands meet at the valence top, to within 5 meV."]}, "run_times": {"this_property": ["r²SCAN single point with band energies, 3 runs (9 atoms, 4×4×4 k-mesh): from 8 s (bands at 20 k-points) to 18 s (bands at 127 k-points) on 4 vCPUs (Intel Xeon), summing to 39 s.", "r²SCAN single point with band energies, 2 runs (9 atoms, 4×4×4 k-mesh, bands at 320 k-points): 12 to 21 s each on 16 vCPUs (Intel Xeon).", "BoltzTraP2, band interpolation and Boltzmann transport (9 atoms, 4 bands, 216 irreducible k-points): 5 s on 4 vCPUs (AMD EPYC).", "Together these used 12 vCPU-minutes."]}}